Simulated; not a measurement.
{"reaction": "Ir(acac)(CO)2 + CH4 → IrH(acac)(CH3)(CO)2", "what": "Oxidative addition in the gas: the metal inserts into the C–H bond of CH4.", "abbreviations": {"acac": "acetylacetonate, C5H7O2"}, "about": "One reaction of two uncharged molecules in the gas. The first is a precursor for atomic layer or chemical vapour deposition, a fragment of one or the product of its earlier exchanges, and the other a co-reactant, etchant, by-product or radical that it may meet. Such reactions run where doses overlap, and are only analogues of those on a surface. The reaction was listed by rule, so the same pair may react faster in another way, and its molecules may never have been made. Each is taken as a monomer, though some, such as BH3 and many of Al's, dimerise. Formulas show which atoms are joined, and no multiple bonds.", "method": {"program": "PySCF 2.15.1, in Gaussian basis sets with density fitting. Elements beyond Kr have scalar-relativistic core potentials, and lighter ones no relativity.", "search": "The learned potential OrbMol-v2 searched each molecule's shapes, conformers and spins. It sought the path from random guesses with the bonds half made, and by drawing the free molecules together, and followed each saddle down on both sides. Isomers of one complex are taken to interconvert freely.", "structures": "The lowest few forms of each molecule and the lowest path's saddles were relaxed in ωB97X-D3(BJ), in def2-TZVP with def2-SVP on C and H. So were that path's intermediates, and the reactants' complex and the deepest one where the potential binds them by over 34 kJ/mol, in one whole spin. That functional also gave the harmonic vibrations (by finite differences), the dipoles, the Mayer bond orders and the Hirshfeld charges, whose free atoms are spherical, spin-restricted Hartree–Fock ones.", "energies": "Single points on those structures in def2-TZVPD, with no counterpoise correction. ωB97M-V is the main method, and each molecule has the spin that is lowest in it. Open shells are unrestricted, and so is a singlet saddle, pair's complex or molecule with a partly filled d shell, where ωB97X-D3(BJ) finds that lower. Those states were tested for stability only in that functional, from which the others start. The d⁰ molecules of Cr, Ru and Os were tested too, unless a doubt says otherwise, but are taken as open shells only where all four functionals prefer that by 8 kJ/mol or more, since exact exchange favours it. Other singlet molecules are restricted and untested. r²SCAN has no exact exchange, and usually puts barriers too low. Spin–orbit coupling is left out, but for the levels of free O, OH and halogen atoms, which are from separate first-order PBE0 runs in our DFT code.", "thermal_terms": "Ideal gases at 1 bar, of rigid rotors with unscaled harmonic vibrations, each in one conformer. The entropy of modes under about 100 cm⁻¹ is damped by Grimme's formula. All the methods share these terms.", "rates": "Transition-state theory from the free reactants over each saddle, with Eckart's tunnelling. That is in series with their meeting, as hard spheres 5 Å across, and with the products' parting, by detailed balance with such a meeting (or for a single product, with its falling apart at kT/h). They're forward rates, in the limit of high pressure, with any complex in a steady state. An error of 10 kJ/mol changes one eightfold at 300 °C. The shared entropies' error can be tenfold too, and isn't in the spread."}, "known_errors": ["Against measurements on small molecules, ωB97M-V missed three of our five marks. Its reaction enthalpies are off by 7 kJ/mol on average (8%) in 27 cases with no transition metal, which passed, and by 20 (24%) in 14 with one, which missed. Its 16 rates of abstraction are off threefold on average, which passed. Its 12 other rates are off twentyfold, and their changes between like cases by 106%, which missed. The worst are its only two of transition metals: Ti(NMe2)4 with NH3 is ten million times too slow, for no known reason, and Fe(CO)4 with H2, which changes spin, 20,000 times too fast. Its 20 activation energies are off by 7 kJ/mol (42%), which missed. In that order CCSD(T), which lacks that Ti case, is off by 6%, 16%, elevenfold, eightfold and 21%. Four more cases have no calculated rate. Nearly all the rates are of silanes and germanes, and none is of Mo, W, Ru, Rh or Ir, nor of an exchange between centres, a silylation, an addition to an oxo or a transfer of O.", "In 47 random cases with a rate, most of them small, a separate search from other random starts gave one over ten times higher in 1 (2%), by 300,000 times, and over ten times lower in 2.", "DFT refines only the potential's lowest saddle for a stage, unless that fails. "], "molecules": {"Ir(acac)(CO)2": {"spin": "singlet", "charges_e": ["Ir +0.09"], "dipole_D": 4.24, "symmetry_number": 2}, "CH4": {"spin": "singlet", "reacting_bonds": ["C–H 1.10 Å, order 1.00"], "dipole_D": 0.0, "symmetry_number": 12}, "IrH(acac)(CH3)(CO)2": {"spin": "singlet", "reacting_bonds": ["Ir–C 2.10 Å, order 0.89", "Ir–H 1.57 Å, order 0.88"], "charges_e": ["Ir +0.22"], "dipole_D": 2.68, "symmetry_number": 1}}, "the_parted_bond_in_the_product": "C–H 2.55 Å, order 0.04", "reaction_enthalpy_at_298_K_kJ_mol": {"ωB97M-V": 50.3, "PW6B95-D3(BJ)": 71.2, "PBE0-D3(BJ)": 59.0, "r²SCAN-D4": 54.1, "range": "20.9 kJ/mol, 36% of their mean size", "signs": "agree"}, "of_which_zero_point_kJ_mol": 2.2, "reaction_entropy_at_298_K_J_mol_K": -127.2, "ωB97M-V_reaction_free_energy_at_1_bar_kJ_mol": {"100 °C": 98.2, "200 °C": 111.5, "300 °C": 124.7, "400 °C": 137.7}, "paths": [{"whole_spin": "singlet", "tries": 144, "path": "The lowest found. A lower one may exist.", "stages": [{"saddle_between": "the reactants' complex and the product, by descents on the potential, whose saddle is like this one", "imaginary_mode_cm-1": "973i", "enthalpy_over_the_free_reactants_at_298_K_kJ_mol": {"ωB97M-V": 163.8, "PW6B95-D3(BJ)": 178.4, "PBE0-D3(BJ)": 163.4, "r²SCAN-D4": 159.5, "range": "18.9 kJ/mol, 11% of their mean size", "signs": "agree"}, "of_which_zero_point_kJ_mol": -5.1, "entropy_at_298_K_J_mol_K": -117.8, "parting": ["C–H 1.44 Å, order 0.46"], "forming": ["Ir–C 2.24 Å, order 0.53", "Ir–H 1.63 Å, order 0.56"], "charge_on_the_first_reactants_atoms_e": -0.03, "structure_Å": "Ir 0.00 0.00 0.00; C -2.03 -3.96 0.97; H -2.84 -3.90 0.23; H -1.27 -4.63 0.56; H -2.42 -4.37 1.91; C -1.43 -2.58 1.14; O -0.99 -2.04 0.09; C -1.39 -2.01 2.44; H -1.82 -2.61 3.25; C -0.85 -0.78 2.80; C -0.90 -0.35 4.25; H 0.13 -0.15 4.60; H -1.45 0.60 4.33; H -1.37 -1.10 4.90; O -0.29 0.09 2.04; C 0.35 0.00 -1.82; O 0.59 -0.01 -2.94; C -1.28 1.39 -0.19; O -1.99 2.29 -0.26; C 1.93 -1.02 0.51; H 1.57 0.36 0.29; H 2.03 -1.07 1.60; H 2.91 -0.80 0.05; H 1.59 -1.99 0.12"}]}], "rates": {"°C": [100, 200, 300, 400], "log10_rate_constant_cm3_per_molecule_and_s": {"ωB97M-V": [-35.3, -30.4, -27.2, -24.9], "PW6B95-D3(BJ)": [-37.3, -32.0, -28.5, -26.0], "PBE0-D3(BJ)": [-35.2, -30.4, -27.2, -24.9], "r²SCAN-D4": [-34.7, -29.9, -26.8, -24.6], "range": [2.6, 2.1, 1.7, 1.4]}, "ωB97M-V_log10_chance_per_collision": [-26.0, -21.2, -18.0, -15.8], "ωB97M-V_limited_at_300_°C_by": "a saddle", "ωB97M-V_tunnelling_factor_at_the_highest_saddle": [1.9, 1.5, 1.3, 1.2]}, "doubts": ["A single product has to lose its energy in collisions, so at a reactor's low pressure the rate can be far lower, or the product may fall apart in another way.", "Some of these results are doubtful; see the notes after them."], "notes_on_the_results": {"doubts": ["In ωB97X-D3(BJ) IrH(acac)(CH3)(CO)2 has a singlet form at least 52 kJ/mol lower, in which a new C–H bond has formed and a ligand has left the Ir, so it may not last."]}, "run_times": ["search over shapes, conformers and spins, with the learned potential OrbMol-v2, 3 runs (5 to 24 atoms): 9 to 122 s each on 4 vCPUs (AMD EPYC, Intel Xeon).", "ωB97X-D3(BJ) relaxations and vibrations, and single points in four functionals, in PySCF, 2 runs (19 to 24 atoms): 1,615 to 3,914 s each on 16 vCPUs (AMD EPYC).", "ωB97X-D3(BJ) relaxations and vibrations, and single points in four functionals, in PySCF (5 atoms): 15 s on 4 vCPUs (AMD EPYC).", "search for a reaction's path, with the learned potential OrbMol-v2, 2 runs (24 atoms): 525 to 783 s each on 16 vCPUs (Intel Xeon).", "ωB97X-D3(BJ) saddle search and vibrations, and single points in four functionals, in PySCF (24 atoms): 2,108 s on 16 vCPUs (AMD EPYC)."]}